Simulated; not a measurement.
{"formula": "La2GaSi2", "space_group": "C2/m", "property": "Bader charges", "method": {"name": "r²SCAN, with Bader's analysis of the density", "program": "our DFT code", "known_error": "In our tests on over 100 crystals, our DFT code's and VASP's mean charges of an element differed by 0.01 e in the median, and by about 0.3 e at most, in perchlorates, where our DFT code's match a calculation with all the electrons."}, "notes": ["Sites are numbered by element in the order of the structure's list, and are given only where an element's atoms differ by 0.05 e or more.", "A Bader charge is not an oxidation state: in a salt it's usually smaller, and in an alloy it also counts how the atoms share the space.", "Our own script averages the atoms' charges, and gives any maximum of the density on a bond between two like atoms of a non-metal or metalloid to those atoms.", "Electrons between the atoms, as in an electride, count as an atom's unless the density has a maximum there."], "structure": {"cell": {"a": 11.328, "b": 4.228, "c": 10.85, "beta": 110.58}, "sites": [["La", "4i", 0.0886, 0, 0.41], ["La", "4i", 0.2996, 0, 0.857], ["Ga", "4i", 0.4409, 0, 0.1924], ["Si", "4i", 0.0452, 0, 0.9184], ["Si", "4i", 0.3439, 0, 0.3582]], "relaxed_in": "r²SCAN", "starting_structure": "a guess, made by putting other elements into a known structure and scaling its cell"}, "values": {"mean_charges_e": {"La": 1.37, "Ga": -0.55, "Si": -1.1}, "charges_of_unlike_sites_e": {"La1": 1.32, "La2": 1.42, "Si1": -0.82, "Si2": -1.37}, "mean_basin_volumes_Å3": {"La": 23.8, "Ga": 21.1, "Si": 26.4}}, "ground_state": {"method": "r²SCAN", "program": "our DFT code", "energy_above_hull_meV_per_atom": 36, "magnetic_order": "none"}, "run_times": {"this_property": ["Our DFT code, r²SCAN single point with Bader charges (10 atoms, 400 k-points): 30 s on 16 vCPUs (Intel Xeon)."]}}